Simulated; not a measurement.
{"series": "Paramagnetic defects on a site of Zr in Hf₀.₅Zr₀.₅O₂ in hafnia's polar orthorhombic form, with Hf and Zr in alternate (001) planes, at the charge +1", "what_changes": "what is there (a small v is a vacancy)", "about": "These values are gathered from the members' own records, and the series may have further members that aren't given here. A pair of members is compared in the methods that have both. The methods disagree on it if two put it in opposite orders, each by more than any stated margin, and it's otherwise too close to tell if one is within that margin. Signs are counted likewise. A percentage is null where the mean size is within the margin. Agreement between methods doesn't show that they're right.", "quantities": [{"quantity": "the principal hyperfine coupling of ¹⁷⁷Hf, for the shell and along the axis where it's largest in HSE06, in MHz", "methods_and_checks": ["These are calculated by DFT in VASP, in HSE06, a dielectric-dependent PBE0, r²SCAN and PBEsol, all at HSE06's static structure, with no spin–orbit coupling. Even in the hybrids, a small isotropic part can be off by tens of per cent or more for that reason, as each record's tests on radicals show. Each cell has one k-point. For the same spin density a coupling goes as 1/S. Against measured couplings, HSE06's median error in size was 7% for nuclei other than transition-metal guests' own, which passed our check, and 39% for those, which missed it: d³ and d⁵ ions were too small, and the d⁷ and d⁸ ions of Co, Ni and Cu too large."], "members": [{"member": "Al_Zr, S = 1", "note": "a small coupling of Zr is rough; perhaps not the lowest state", "HSE06": -10.9, "DD-PBE0": -10.5, "r²SCAN": -10.7, "PBEsol": -8.41}, {"member": "La_Zr, S = 1", "note": "a small coupling of Zr is rough; perhaps not the lowest state", "HSE06": -14.0, "DD-PBE0": -13.2, "r²SCAN": -11.9, "PBEsol": -9.55}, {"member": "Y_Zr, S = 1", "note": "a small coupling of Zr is rough; perhaps not the lowest state", "HSE06": -11.8, "DD-PBE0": -11.3, "r²SCAN": -11.0, "PBEsol": -9.06}], "agreement": {"margin": 1.0, "all methods": {"on_each_member's_sign": {"agree": 3, "disagree": 0}, "on_each_pair's_order": {"agree": 1, "disagree": 0, "too_close_to_tell": 2}}, "DD-PBE0 against HSE06": {"on_each_member's_sign": {"agree": 3, "disagree": 0}, "on_each_pair's_order": {"agree": 2, "disagree": 0, "too_close_to_tell": 1}, "mean_difference": 0.567, "mean_absolute_difference_as_percent_of_the_mean_size": 4.6, "mean_absolute_difference_in_changes_between_members_as_percent_of_their_mean_size": 12.9}, "r²SCAN against HSE06": {"on_each_member's_sign": {"agree": 3, "disagree": 0}, "on_each_pair's_order": {"agree": 1, "disagree": 0, "too_close_to_tell": 2}, "mean_difference": 1.03, "mean_absolute_difference_as_percent_of_the_mean_size": 8.4, "mean_absolute_difference_in_changes_between_members_as_percent_of_their_mean_size": 61.3}, "PBEsol against HSE06": {"on_each_member's_sign": {"agree": 3, "disagree": 0}, "on_each_pair's_order": {"agree": 1, "disagree": 0, "too_close_to_tell": 2}, "mean_difference": 3.23, "mean_absolute_difference_as_percent_of_the_mean_size": 26.4, "mean_absolute_difference_in_changes_between_members_as_percent_of_their_mean_size": 63.2}}}, {"quantity": "the principal hyperfine coupling of ¹⁷O, for the shell and along the axis where it's largest in HSE06, in MHz", "methods_and_checks": ["These are calculated by DFT in VASP, in HSE06, a dielectric-dependent PBE0, r²SCAN and PBEsol, all at HSE06's static structure, with no spin–orbit coupling. Even in the hybrids, a small isotropic part can be off by tens of per cent or more for that reason, as each record's tests on radicals show. Each cell has one k-point. For the same spin density a coupling goes as 1/S. Against measured couplings, HSE06's median error in size was 7% for nuclei other than transition-metal guests' own, which passed our check, and 39% for those, which missed it: d³ and d⁵ ions were too small, and the d⁷ and d⁸ ions of Co, Ni and Cu too large."], "members": [{"member": "Al_Zr, S = 1", "note": "a small coupling of Zr is rough; perhaps not the lowest state", "HSE06": -148.0, "DD-PBE0": -142.0, "r²SCAN": -158.0, "PBEsol": -99.2}, {"member": "La_Zr, S = 1", "note": "a small coupling of Zr is rough; perhaps not the lowest state", "HSE06": -123.0, "DD-PBE0": -117.0, "r²SCAN": -126.0, "PBEsol": -86.6}, {"member": "Y_Zr, S = 1", "note": "a small coupling of Zr is rough; perhaps not the lowest state", "HSE06": -142.0, "DD-PBE0": -136.0, "r²SCAN": -144.0, "PBEsol": -83.7}], "agreement": {"margin": 1.0, "all methods": {"on_each_member's_sign": {"agree": 3, "disagree": 0}, "on_each_pair's_order": {"agree": 2, "disagree": 1}}, "DD-PBE0 against HSE06": {"on_each_member's_sign": {"agree": 3, "disagree": 0}, "on_each_pair's_order": {"agree": 3, "disagree": 0}, "mean_difference": 6.0, "mean_absolute_difference_as_percent_of_the_mean_size": 4.4, "mean_absolute_difference_in_changes_between_members_as_percent_of_their_mean_size": 0.0}, "r²SCAN against HSE06": {"on_each_member's_sign": {"agree": 3, "disagree": 0}, "on_each_pair's_order": {"agree": 3, "disagree": 0}, "mean_difference": -5.0, "mean_absolute_difference_as_percent_of_the_mean_size": 3.6, "mean_absolute_difference_in_changes_between_members_as_percent_of_their_mean_size": 32.0}, "PBEsol against HSE06": {"on_each_member's_sign": {"agree": 3, "disagree": 0}, "on_each_pair's_order": {"agree": 2, "disagree": 1}, "mean_difference": 47.8, "mean_absolute_difference_as_percent_of_the_mean_size": 34.7, "mean_absolute_difference_in_changes_between_members_as_percent_of_their_mean_size": 87.6}}}, {"quantity": "the principal hyperfine coupling of ⁹¹Zr, for the shell and along the axis where it's largest in HSE06, in MHz", "methods_and_checks": ["These are calculated by DFT in VASP, in HSE06, a dielectric-dependent PBE0, r²SCAN and PBEsol, all at HSE06's static structure, with no spin–orbit coupling. Even in the hybrids, a small isotropic part can be off by tens of per cent or more for that reason, as each record's tests on radicals show. Each cell has one k-point. For the same spin density a coupling goes as 1/S. Against measured couplings, HSE06's median error in size was 7% for nuclei other than transition-metal guests' own, which passed our check, and 39% for those, which missed it: d³ and d⁵ ions were too small, and the d⁷ and d⁸ ions of Co, Ni and Cu too large."], "members": [{"member": "Al_Zr, S = 1", "note": "a small coupling of Zr is rough; perhaps not the lowest state", "HSE06": 2.51, "DD-PBE0": 2.44, "r²SCAN": 2.86, "PBEsol": 3.22}, {"member": "La_Zr, S = 1", "note": "a small coupling of Zr is rough; perhaps not the lowest state", "HSE06": 8.94, "DD-PBE0": 8.1, "r²SCAN": 7.15, "PBEsol": 6.28}, {"member": "Y_Zr, S = 1", "note": "a small coupling of Zr is rough; perhaps not the lowest state", "HSE06": 8.86, "DD-PBE0": 8.26, "r²SCAN": 7.59, "PBEsol": 6.12}], "agreement": {"margin": 1.0, "all methods": {"on_each_member's_sign": {"agree": 3, "disagree": 0}, "on_each_pair's_order": {"agree": 2, "disagree": 0, "too_close_to_tell": 1}}, "DD-PBE0 against HSE06": {"on_each_member's_sign": {"agree": 3, "disagree": 0}, "on_each_pair's_order": {"agree": 2, "disagree": 0, "too_close_to_tell": 1}, "mean_difference": -0.503, "mean_absolute_difference_as_percent_of_the_mean_size": 7.4, "mean_absolute_difference_in_changes_between_members_as_percent_of_their_mean_size": 12.0}, "r²SCAN against HSE06": {"on_each_member's_sign": {"agree": 3, "disagree": 0}, "on_each_pair's_order": {"agree": 2, "disagree": 0, "too_close_to_tell": 1}, "mean_difference": -0.903, "mean_absolute_difference_as_percent_of_the_mean_size": 16.8, "mean_absolute_difference_in_changes_between_members_as_percent_of_their_mean_size": 33.3}, "PBEsol against HSE06": {"on_each_member's_sign": {"agree": 3, "disagree": 0}, "on_each_pair's_order": {"agree": 2, "disagree": 0, "too_close_to_tell": 1}, "mean_difference": -1.56, "mean_absolute_difference_as_percent_of_the_mean_size": 30.1, "mean_absolute_difference_in_changes_between_members_as_percent_of_their_mean_size": 53.7}}}]}